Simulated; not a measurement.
{"property": "ideal tensile strength", "host": "WSe2", "host_structure": "2H", "load": "tension along [2 -1 -1 0]", "series": ["Ideal strengths of 2H-WSe2", "The ideal strength of 2H crystals in tension along [2 -1 -1 0]"], "definition": "The crystal is stretched along [2 -1 -1 0], which is z, with its atoms and the other five stresses relaxed. The x axis is along [0 0 0 1]. The ideal strength is the first peak of the true stress against the engineering strain, along a path that keeps the cell's periodicity and the symmetry that the load leaves. It is an upper bound for a crystal with no defects, and real ones usually fail far below it.", "method": "r²SCAN+rVV10, rev-vdW-DF2 and optB88-vdW each relaxed the crystal and followed its own path, in VASP 6.6.1 (a patched build), in a cell of 6 atoms with 1,024 k-points and Gaussian smearing of 0.1 eV. All values are from plane waves to 600 eV and the PAW datasets W_sv_GW and Se_GW (but Se_sv_GW in rev-vdW-DF2 and Se_sv_GW in optB88-vdW). Stresses were corrected for the basis's Pulay stress. An optimiser of ours relaxed whatever the load's symmetry leaves free, until what was left should change the stress by about 1% or 0.02 GPa, though a point, even the peak, can be some 6% high where the crystal is about to give way. The highest point was then nudged, within that symmetry, and relaxed again more tightly. A fall of under 2% or 0.03 GPa isn't counted as a peak. The peak is the highest calculated point, so its strain can be off by half a step, and its stress can be about 2% low. HSE06 is a single point at r²SCAN+rVV10's peak, on 72 k-points. Its stress is the slope of its energy along that path, with r²SCAN+rVV10's change to the finer mesh added, so it only estimates its own peak. It has no dispersion. The runs had no spin, and at the highest stress a start from parallel moments found no lower state. r²SCAN+rVV10's path was tested near its highest stress, and further back if it was unstable there. The test took the phonons by finite displacements (Phonopy), at the 4 wavevectors of a supercell of 24 atoms with 64 k-points, and long waves in every direction from the elastic constants under that stress. It misses instabilities at other wavevectors, and any that has healed by that strain. Wavevectors are in the conventional cell's reciprocal vectors. Gaps are those on the k-mesh. There is no spin–orbit coupling, zero-point motion or temperature.", "known_errors": "On the cases calculated so far, the main method missed its check against published measurements, most of them taken from abstracts or at second hand: the limit in tension should be at least the strength of the best whiskers, nanowires and sheets, and was 2.4 times that at the median of 31 axes. But it was over 10% below in 5, mostly fcc metals along [1 1 0], whose measurements are themselves doubtful. Over all, the order was right in 84% of the pairs whose measurements differ by over 30%. In a sample of cases, a finer k-mesh with less smearing moved most peaks by under 1%, but several metals' by up to 7%. Where a curve pauses, the mesh can also decide whether that pause counts as the first peak, and so change the value severalfold. Single points in a second code, our DFT code, on the same structures gave most peak stresses within 2%, and all over 1 GPa within 6%. Where PBEsol's peak was estimated in the same way as HSE06's, as a test, it missed that functional's own by 1% at the median, but by over 10% in a few cases. ", "doubts": ["Some of these results are doubtful; see the notes after them."], "peak_stress_GPa": {"r2SCAN+rVV10": 15.9, "rev-vdW-DF2": 14.2, "optB88-vdW": 14.3, "HSE06": 16.2}, "agreement": "The methods span 2 GPa, or 13% of their mean size.", "strain_at_the_peak_percent": {"r2SCAN+rVV10": 22.5, "rev-vdW-DF2": 18.8, "optB88-vdW": 22.5}, "how_the_path_ends": {"r2SCAN+rVV10, rev-vdW-DF2 and optB88-vdW": "The stress passes through a smooth peak."}, "earlier_instability": "In r²SCAN+rVV10 no tested phonon or long wave is clearly unstable at a strain of 15.0%, where the stress is 97% of its highest.", "peak_stress_over_modulus_under_this_load_r2SCAN+rVV10": 0.083, "unstrained_crystal": {"space_group": "P6_3/mmc (194)", "conventional_cell_to_which_the_indices_refer": {"r2SCAN+rVV10": {"a_ang": 3.301, "c_ang": 13.171, "gamma": 120.0}, "rev-vdW-DF2": {"a_ang": 3.304, "c_ang": 13.23, "gamma": 120.0}, "optB88-vdW": {"a_ang": 3.328, "c_ang": 13.314, "gamma": 120.0}}, "modulus_under_this_load_from_the_elastic_constants_r2SCAN+rVV10_GPa": 192, "the_same_from_a_parabola_through_the_path's_first_three_points_r2SCAN+rVV10_GPa": 192, "structure_r2SCAN+rVV10": {"cell_ang": [[0.0, 0.0, 3.301], [0.0, -2.859, -1.651], [13.171, 0.0, 0.0]], "atoms_ang": ["W 3.293 -1.906 0.000", "W 9.878 -0.953 1.651", "Se 8.212 -1.906 0.000", "Se 1.627 -0.953 1.651", "Se 4.959 -0.953 1.651", "Se 11.544 -1.906 0.000"]}}, "path_r2SCAN+rVV10": {"columns": ["strain_percent", "stress_GPa", "energy_meV_per_atom", "volume_change_percent", "strain_along_x_percent", "strain_along_y_percent", "the_W–Se_bond_that_stretches_most_ang", "space_between_layers_ang", "gap_eV"], "rows": ["0.0 | 0.0 | 0.0 | 0.0 | 0.0 | 0.0 | 2.531 | 3.254 | 1.13", "1.0 | 1.85 | 1.2 | 0.6 | -0.1 | -0.2 | 2.537 | 3.253 | 1.12", "2.5 | 4.34 | 7.2 | 1.5 | -0.4 | -0.5 | 2.545 | 3.25 | 1.1", "5.0 | 7.84 | 26.8 | 2.9 | -0.9 | -1.1 | 2.559 | 3.24 | 0.97", "7.5 | 10.7 | 56.1 | 4.1 | -1.5 | -1.8 | 2.574 | 3.227 | 0.77", "10.0 | 12.8 | 92.7 | 5.1 | -2.0 | -2.6 | 2.588 | 3.214 | 0.62", "12.5 | 14.4 | 134.6 | 6.0 | -2.4 | -3.5 | 2.603 | 3.207 | 0.49", "15.0 | 15.5 | 179.7 | 6.8 | -2.7 | -4.5 | 2.617 | 3.203 | 0.38", "16.2 | 15.7 | 202.8 | 6.5 | -3.3 | -5.2 | 2.623 | 3.174 | 0.32", "17.5 | 15.8 | 226.1 | 6.5 | -3.6 | -5.9 | 2.629 | 3.164 | 0.25", "17.8 | 15.7 | 231.4 | 5.9 | -4.4 | -6.0 | 2.631 | 3.119 | 0.15", "18.1 | 15.8 | 237.1 | 5.8 | -4.5 | -6.2 | 2.633 | 3.113 | 0.13", "18.8 | 15.9 | 248.6 | 5.8 | -4.6 | -6.5 | 2.636 | 3.11 | 0.11", "20.0 | 15.9 | 271.5 | 5.3 | -5.3 | -7.4 | 2.641 | 3.078 | 0.04", "22.5 | 15.9 | 316.5 | 5.1 | -5.6 | -9.1 | 2.655 | 3.073 | 0.0", "23.8 | 15.9 | 338.3 | 4.8 | -5.8 | -10.1 | 2.662 | 3.067 | 0.0", "25.0 | 15.2 | 359.2 | 4.2 | -5.8 | -11.5 | 2.665 | 3.073 | 0.03"]}, "tests_of_stability_r2SCAN+rVV10": {"columns": ["strain_percent", "lowest_phonon", "stiffness_of_the_softest_long_wave_GPa"], "rows": ["15.0 | 0.36 THz at Γ | 5.1"]}, "path_rev-vdW-DF2_strain_percent_and_stress_GPa": "0.0 0.0; 1.0 1.72; 2.5 4.05; 5.0 7.27; 7.5 9.82; 10.0 11.7; 12.5 13.1; 15.0 13.9; 15.6 14.0; 16.2 14.0; 16.9 14.1; 17.2 14.1; 17.5 14.0; 17.8 14.1; 18.1 14.1; 18.4 14.1; 18.8 14.2; 20.0 14.1; 22.5 14.1; 25.0 13.2", "path_optB88-vdW_strain_percent_and_stress_GPa": "0.0 -0.01; 1.0 1.65; 2.5 3.83; 5.0 6.95; 7.5 9.39; 10.0 11.3; 12.5 12.6; 15.0 13.5; 15.3 13.5; 15.6 13.6; 15.9 13.7; 16.2 13.5; 16.6 13.7; 16.9 13.7; 17.5 13.7; 18.8 14.0; 20.0 14.2; 22.5 14.3; 23.2 14.2; 23.8 14.1; 25.0 13.8", "at_the_highest_stress_r2SCAN+rVV10": {"space_group": "Cmcm (63)", "stresses_xx_yy_zz_yz_xz_xy_GPa_tension_positive": [0.01, 0.01, 15.9, 0.0, 0.0, 0.0], "bonds_in_the_cell_with_their_lengths_unstrained_and_here_ang": ["8 W–Se: 2.53 to 2.65", "4 W–Se: 2.53 to 2.46"], "structure": {"cell_ang": [[0.0, 0.0, 4.044], [0.0, -2.598, -2.022], [12.432, 0.0, 0.0]], "atoms_ang": ["W 3.108 -2.133 0.000", "W 9.324 -0.464 2.022", "Se 7.752 -1.164 0.000", "Se 1.536 -1.434 2.022", "Se 4.679 -1.434 2.022", "Se 10.895 -1.164 0.000"]}}, "gaps_there_on_HSE06's_mesh_eV": {"HSE06": 0.62, "r2SCAN+rVV10": 0.32}, "notes_on_the_results": {"doubts": ["In r²SCAN+rVV10 the structure changes abruptly, or the stress dips, just past 17.5% strain and 15.8 GPa, so its highest stress may be another form's.", "In rev-vdW-DF2 the structure changes abruptly, or the stress dips, just past 17.2% strain and 14.1 GPa, so its highest stress may be another form's.", "In optB88-vdW the structure changes abruptly, or the stress dips, just past 15.0% strain and 13.5 GPa, so its highest stress may be another form's."]}, "run_times": ["r²SCAN+rVV10 relaxation of the crystal, in VASP (6 atoms): 1,107 s on 16 vCPUs (AMD EPYC).", "r²SCAN+rVV10 relaxations along the path, in VASP, 6 runs (6 atoms): 1,303 to 2,190 s each on 16 vCPUs (AMD EPYC, Intel Xeon).", "r²SCAN+rVV10 single point at the peak, and a trial of moments, in VASP (6 atoms): 847 s on 16 vCPUs (AMD EPYC).", "HSE06 single point at the peak, in VASP (6 atoms): 2,583 s on 32 vCPUs (Intel Xeon).", "r²SCAN+rVV10 single point at the peak, in VASP (6 atoms): 49 s on 16 vCPUs (AMD EPYC).", "r²SCAN+rVV10 phonons and stiffness of the unstrained crystal, in VASP (24 atoms): 2,161 s on 32 vCPUs (AMD EPYC).", "r²SCAN+rVV10 phonons and stiffness of the strained crystal, in VASP (24 atoms): 3,295 s on 32 vCPUs (Intel Xeon).", "rev-vdW-DF2 relaxation of the crystal, in VASP (6 atoms): 1,249 s on 16 vCPUs (AMD EPYC).", "rev-vdW-DF2 relaxations along the path, in VASP, 14 runs (6 atoms): 1,411 to 7,533 s each on 16 vCPUs (AMD EPYC, Intel Xeon).", "optB88-vdW relaxation of the crystal, in VASP (6 atoms): 1,380 s on 16 vCPUs (Intel Xeon).", "optB88-vdW relaxations along the path, in VASP, 14 runs (6 atoms): 1,432 to 5,650 s each on 16 vCPUs (AMD EPYC, Intel Xeon)."]}